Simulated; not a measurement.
{"formula": "Ca5Sb2", "space_group": "C2/c", "property": "magnetic ground state among collinear orders", "method": {"name": "r²SCAN+rVV10", "program": "dft", "known_error": "On metals with no moment on V to Ni or in an f shell in our tests, it told rightly whether a magnet has a net moment or is an antiferromagnet in 4 of 7, gave moments to 7 of 18 that have no magnetic order, and made weak magnets' moments several times too large. Its competing phases and elements may have used any of our builds. Put on one zero, their energies agreed within 0.13 meV per atom in nine of ten, but about one magnetic run in fifty ended in another state."}, "notes": ["The moments are spins alone, and a site's is that within a sphere whose radius is about 0.4 of its atom's shortest bond.", "A label such as Ca1 counts that element's sites, in the structure's order.", "The values with spin–orbit coupling rest on a further run, with no atom moved and the spins started along c. All the others leave it out.", "The polarisation is averaged over about 0.1 eV."], "caution": "Some of these results are doubtful; see the notes after them.", "structure": {"cell": {"a": 16.762, "b": 6.779, "c": 8.345, "beta": 96.94}, "sites": [["Ca", "4e", 0, 0.113, 0.25], ["Ca", "8f", 0.0923, 0.3731, 0.9249], ["Ca", "8f", 0.2231, 0.0753, 0.3208], ["Sb", "8f", 0.1043, 0.1917, 0.5805]], "relaxed_in": "r²SCAN+rVV10", "starting_structure": "a guess, made by putting other elements into a known structure and scaling its cell"}, "values": {"magnetic_order": "ferromagnetic", "kind_of_order_is_decided_in_this_method": false, "net_moment_μB_per_formula_unit": 1.97, "magnetisation_T": 0.098, "site_moments_μB": {"Ca1": 0.13, "Ca2": 0.12, "Ca3": 0.1}, "spin_polarisation_at_fermi_level_percent": 84, "with_spin_orbit": {"net_spin_moment_μB_per_formula_unit": 1.97}, "without_it_on_the_same_k_points": {"net_spin_moment_μB_per_formula_unit": 1.97}, "list_of_orders": [{"order": "parallel spins", "energy_meV_per_magnetic_atom": 0}, {"order": "no moments", "energy_meV_per_magnetic_atom": 27}]}, "ground_state": {"method": "r²SCAN+rVV10", "program": "dft", "energy_above_hull_meV_per_atom": 85}, "notes_on_the_results": {"notes": ["By their coarse meshes of k-points, the list's energies can be several meV off.", "The magnetic order is undecided, since a rougher run with opposed spins, which are slight within the atomic spheres, ended near or below parallel spins and wasn't followed up. The values are for the lowest of the other states. DFT often gives a metal weak moments that the real one lacks, so this one's may not be real.", "No state is clearly lower than this one, of those found from seven collinear starts. The list's distances and energies, per Ca, are from rougher runs with fewer k-points, on the structure relaxed from parallel spins. With the two compared states relaxed and with the full k-points, the best other state lies 22 meV per Ca higher. Most of the moment lies outside the spheres of the atoms that count as magnetic, so these energies aren't couplings between those atoms' spins. One rougher run, whose opposed spins are slight within the atomic spheres, ended 0.5 meV per Ca below parallel spins, and isn't counted among the other states. So parallel spins may lead by less or not at all.", "The minority spin has a gap of 0.33 eV, with the Fermi level within 0.05 eV of its upper edge."]}}